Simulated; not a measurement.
{"property": "segregation of a dopant, solute or vacancy to a planar fault", "host": "RuAl", "host_structure": "B2", "fault": "top of the slip by [0 0 1] on (1 1 0)", "guest": "Ge on a site of Al", "series": ["Guests on sites of Al at the top of the slip by [0 0 1] on (1 1 0) in B2 RuAl"], "definition": "A segregation energy is that of the cell with the guest at a site, less that with it at the reference, 9.5 Å from the fault's middle. A negative one means that the fault binds the guest. The crystal has slipped by 0.50 of the vector, where its energy is highest, so a negative one lowers the barrier to slip.", "method": "r²SCAN, with plane waves and PAW, in a fixed periodic cell of 120 sites, in which the faults lie 21 Å apart and the guest 8.4 Å from its images. The learned potential PET-MAD, which knows no charge, relaxed 15 starts, with the guest or its neighbours pushed off each site. r²SCAN relaxed every atom, from each ideal site, keeping each start's symmetry, with each atomic plane's centre held sideways. The plane waves faded out smoothly about a cutoff of 450 eV, with Gaussian smearing of 0.2 eV, and energies are taken to zero width. It was relaxed on 3×3×1 k-points, and its energy is on 9×8×3. The DFT code's search for lower electronic states ran on each final structure, on the coarser mesh, and included magnetic ones. PBEsol and RPBE repeated the main sites as single points on r²SCAN's structures, at 360 and 360 eV. The structures were scaled by 0.998 for PBEsol and 1.013 for RPBE, which brings the pure host to that functional's own volume. There is no spin–orbit coupling, and no vibration or temperature. Neighbours are listed out to 3.15 Å, or to 1.22 times the nearest one's distance if that is more.", "known_errors": "These segregation energies haven't been checked against measurements. Wider or longer cells, or denser k-meshes, moved the energies of ten substitutional solutes in nonmagnetic elemental metals by 0.005 eV (5%) on average, and at most by 0.02. Larger cells weren't tried in compounds. A search with three times the starts and no symmetry changed one of 13 cases drawn at random, none of them an interstitial, by over 0.01 eV. That was Ni in TiN, by 0.06, which can leave its site in several directions. A metal's expansion is an estimate, corrected by the finer mesh's stress and a guessed stiffness, and can differ by 0.05 Å from its relaxed structure's.", "doubts": ["Some of these results are doubtful; see the notes after them."], "segregation_energy_on_the_site_nearest_the_fault's_middle_eV": {"r2SCAN": -0.2, "PBEsol": -0.191, "RPBE": -0.209}, "agreement": "The methods agree on the sign. They span 0.018, or 9% of their mean size.", "sites": [{"height_ang": -1.22, "segregation_energy_eV": {"r2SCAN": -0.2, "PBEsol": -0.191, "RPBE": -0.209}, "r2SCAN": {"without_the_guest": {"neighbours_ang": "1 Ru at 2.441, 2 Ru at 2.470, 4 Ru at 2.602, 2 Al at 2.848, 2 Al at 2.983", "bader_charge_e": 1.98, "moment_muB": -0.01}, "neighbours_ang": "1 Ru at 2.407, 2 Ru at 2.446, 4 Ru at 2.582, 2 Al at 2.889, 2 Al at 3.022", "move_off_the_site_ang": 0.0, "bader_charge_e": 0.18, "moment_muB": -0.0, "segregation_on_the_coarser_mesh_eV": -0.184}}, {"height_ang": -3.13, "segregation_energy_eV": {"r2SCAN": 0.194, "PBEsol": 0.167, "RPBE": 0.155}, "r2SCAN": {"without_the_guest": {"neighbours_ang": "4 Ru at 2.584, 2 Ru at 2.595, 2 Ru at 2.675, 2 Al at 2.848, 2 Al at 2.983, 2 Al at 3.021", "bader_charge_e": 2.11, "moment_muB": -0.0}, "neighbours_ang": "4 Ru at 2.554, 2 Ru at 2.567, 2 Ru at 2.650, 2 Al at 2.881, 2 Al at 3.025, 2 Al at 3.071", "move_off_the_site_ang": 0.0, "bader_charge_e": 0.22, "moment_muB": -0.0, "segregation_on_the_coarser_mesh_eV": 0.204}}, {"height_ang": -5.3, "segregation_energy_eV": {"r2SCAN": 0.016}, "r2SCAN": {"without_the_guest": {"neighbours_ang": "4 Ru at 2.580, 4 Ru at 2.584, 2 Al at 2.957, 2 Al at 2.983, 2 Al at 3.021", "bader_charge_e": 2.12, "moment_muB": 0.0}, "neighbours_ang": "6 Ru at 2.551, 2 Ru at 2.566, 2 Al at 2.995, 2 Al at 3.026, 2 Al at 3.063", "move_off_the_site_ang": 0.01, "bader_charge_e": 0.25, "moment_muB": 0.0, "segregation_on_the_coarser_mesh_eV": 0.022}}, {"height_ang": -7.37, "segregation_energy_eV": {"r2SCAN": -0.005}, "r2SCAN": {"without_the_guest": {"neighbours_ang": "6 Ru at 2.585, 2 Ru at 2.592, 2 Al at 2.957, 2 Al at 2.983, 2 Al at 3.002", "bader_charge_e": 2.11, "moment_muB": 0.0}, "neighbours_ang": "6 Ru at 2.552, 2 Ru at 2.564, 2 Al at 2.995, 2 Al at 3.026, 2 Al at 3.050", "move_off_the_site_ang": 0.0, "bader_charge_e": 0.24, "moment_muB": 0.0, "segregation_on_the_coarser_mesh_eV": -0.007}}, {"height_ang": -9.51, "role": "the reference", "stands_at_eV": 0.0, "r2SCAN": {"without_the_guest": {"neighbours_ang": "8 Ru at 2.582, 2 Al at 2.969, 2 Al at 2.983, 2 Al at 3.002", "bader_charge_e": 2.12, "moment_muB": -0.0}, "neighbours_ang": "4 Ru at 2.549, 4 Ru at 2.554, 2 Al at 3.005, 2 Al at 3.025, 2 Al at 3.050", "move_off_the_site_ang": 0.01, "bader_charge_e": 0.25, "moment_muB": 0.0}}], "clean_fault_r2SCAN": {"energy_mJ_per_m2": 1130, "expansion_along_the_normal_ang": 0.31, "volume_for_each_site_ang3": 13.47}, "perfect_crystal_r2SCAN": {"space_group": "Pm-3m (221)", "unstrained_cell_to_which_the_indices_refer": {"a_ang": 2.983, "b_ang": 2.983, "c_ang": 2.983, "alpha": 90.0, "beta": 90.0, "gamma": 90.0}, "bulk_modulus_at_fixed_shape_and_sites_GPa": 220}, "structures_r2SCAN": {"about": "The atoms are those nearest the guest, in Å from it, with z along the fault's normal.", "cell_ang": [[0.0, 8.438, 0.0], [-8.95, 0.0, 0.0], [-1.492, 0.0, 21.407]], "at_a_height_of_-1.22_ang": ["Ge 0.000 0.000 0.000", "Ru 0.001 0.000 2.407", "Ru -1.482 0.000 -1.945", "Ru 1.484 0.000 -1.945", "Ru 1.483 2.091 0.299", "Ru 1.483 -2.091 0.299", "Ru -1.484 2.091 0.300", "Ru -1.484 -2.091 0.300", "Al -0.001 2.130 -1.952", "Al -0.001 -2.130 -1.952", "Al -3.021 0.000 -0.002", "Al 3.023 0.000 -0.001", "Al -1.499 2.110 2.747", "Al -1.499 -2.110 2.747", "Al 1.497 2.111 2.746", "Al 1.497 -2.111 2.746", "Ru -2.997 0.000 2.441", "Ru 2.997 0.000 2.442", "Al 0.000 0.000 -4.077", "Al 2.982 2.109 -1.925", "Al 2.982 -2.109 -1.925", "Al -2.983 2.109 -1.924", "Al -2.983 -2.109 -1.924", "Al 0.000 4.219 -0.002"], "at_the_reference": ["Ge 0.000 0.000 0.000", "Ru 1.475 0.000 -2.078", "Ru -1.475 0.000 -2.078", "Ru -1.472 0.000 2.082", "Ru 1.474 0.000 2.082", "Ru -1.473 2.087 0.024", "Ru -1.473 -2.087 0.024", "Ru 1.475 2.087 0.024", "Ru 1.475 -2.087 0.024", "Al 0.001 2.139 -2.110", "Al 0.001 -2.139 -2.110", "Al 3.025 0.000 0.003", "Al -3.025 0.000 0.003", "Al 0.000 2.140 2.173", "Al 0.000 -2.140 2.173", "Al -2.979 2.106 -2.077", "Al -2.979 -2.106 -2.077", "Al 2.981 2.106 -2.077", "Al 2.981 -2.106 -2.077", "Al 0.001 0.000 4.207", "Al 0.001 0.000 -4.215", "Al 0.000 4.219 0.003", "Al -2.979 2.105 2.140", "Al -2.979 -2.105 2.140", "Al 2.981 2.105 2.140", "Al 2.981 -2.105 2.140"]}, "notes_on_the_results": {"doubts": ["r²SCAN gave the host's atoms moments of up to 0.4 μB, though it isn't a magnet, and magnetised the fault even without a guest. It tends to overstate metals' magnetism.", "This is the straight path's top. Without a guest, a path that relaxes sideways is 9% lower in r²SCAN."]}, "run_times": ["r²SCAN relaxation of the perfect crystal, in the DFT code (2 atoms): 15 s on 8 vCPUs (AMD EPYC).", "r²SCAN single points of the perfect crystal, in the DFT code (20 atoms): 61 s on 8 vCPUs (AMD EPYC).", "r²SCAN relaxations and single points along a slip, in the DFT code (20 atoms): 681 s on 16 vCPUs (AMD EPYC).", "a search of a guest's sites and forms on the learned potential PET-MAD (120 atoms): 38 s on 16 vCPUs (AMD EPYC).", "r²SCAN runs of the wide cell without a guest, in the DFT code, 2 runs (120 atoms): 199 to 501 s each on 16 vCPUs (Intel Xeon, Intel Xeon 6975P-C).", "r²SCAN relaxation and single point of a guest at one site, in the DFT code, 5 runs (120 atoms): 1,907 to 4,641 s each on 32 vCPUs (AMD EPYC, AMD EPYC 9755, Intel Xeon).", "PBEsol search for the perfect crystal's volume, in the DFT code (2 atoms): 6 s on 8 vCPUs (AMD EPYC).", "PBEsol single points on r²SCAN's structures, in the DFT code, 3 runs (120 atoms): 26 to 27 s each on one H100.", "RPBE search for the perfect crystal's volume, in the DFT code (2 atoms): 9 s on 8 vCPUs (AMD EPYC).", "RPBE single points on r²SCAN's structures, in the DFT code, 3 runs (120 atoms): 28 to 29 s each on one H100."]}